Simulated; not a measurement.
{"material": "P-3m1 Ti₂O(10-10) on Pa-3 MgTe₂(100)", "family": "metals on semiconductors and insulators", "design": {"substrate": "MgTe2", "film": "Ti2O", "fit": 1}, "method": "One abrupt interface between two stoichiometric slabs in vacuum, at 0 K, with the film strained to the substrate. Indices are on the axes of each space group's standard setting. Each crystal was relaxed beforehand in r²SCAN+rVV10 in VASP. The learned potential PET-MAD ranked its faces and endings, and with D3 chose the arrangement, and but for magnetic metals and some other magnets set the film's thinning and inner displacements and each slab's far face, which DFT holds as they are. r²SCAN+rVV10 in our DFT code (PAW, 480 eV, dipole correction) relaxed up to 6 Å on each side of the interface, and the same atoms of each slab alone, for up to three pairs of endings. The values are those of the pair with the highest work of separation less the cost of its two cuts, which is the potential's less what the bare slabs gain in DFT. Band edges are those of the unstrained bulk crystals in HSE06, plus any spin–orbit shift from r²SCAN in VASP, lined up by the atoms' potentials in each slab's middle, and followed to the interface along any field there.", "check_against_measurements": {"summary": "The barriers were compared with published measurements on 249 pairs, whatever face was measured and with a pair's two barriers related by its measured gap, and were 0.45 eV off for electrons and 0.53 for holes (root mean square), with the largest misses on wide gaps. Their differences between two substrates under one metal beat predicting none, though for electrons only narrowly without the gaps of over 5 eV, but those between two metals on one substrate didn't: they were 0.44 eV off against 0.38, though 70% of those measured at 0.2 eV or more had the right sign. The works were compared with those of 62 pairs, mostly from liquid drops on ceramics or glass and then raised by 28% (the median by which the solid metals' calculated surface energies exceed their liquids' measured surface tensions), and were 0.76 J/m² too high on average, most of all on nitrides, SiC and diamond, and their differences were worse than predicting none (1.04 against 0.54 J/m²). The dipole is unchecked. Where two metals' barriers were calculated to differ by 0.65 eV or more, the measured difference was typically a third of that, so a ranking of metals is the calculation's, and may not hold in real contacts. The 25 electron barriers that were calculated at 0.6 eV or less, with 1.5 eV or more for holes, were 0.5 eV too low on average. About a fifth of the library was added after this comparison: most of its magnets, ordered alloys and semimetals, every crystal of over 24 atoms, and those with Pr, Nd or a noble gas. Eleven electron barriers with those metals, seven of them Cr's, were then 0.77 eV off, or 0.43 without Cr on BN, which was 2.2 eV too low. Three more were stopped unfinished.", "properties": {"electron barrier": {"bar": "missed, with an error in a change of substrate of 0.63 eV, against a bar of 0.40 and 1.31 for predicting no change", "least_change_taken_as_resolved": "0.65 eV"}, "hole barrier": {"bar": "missed, with an error in a change of substrate of 0.80 eV, against a bar of 0.40 and 1.71 for predicting no change", "least_change_taken_as_resolved": "0.8 eV"}}, "failed": {"a barrier's change between two metals on one substrate": "an error of 0.44 eV, against a bar of 0.40 and 0.38 for predicting no change", "work of separation": "an error in a change of 1.04 J/m², against a bar of 0.45 and 0.54 for predicting no change"}}, "known_limit": "Against measurements of liquid metals on crystals with a gap, this method's works of separation did worse than predicting no change. They are those of ideal, clean faces, and can be many times the measured ones, above all on diamond, SiC and nitrides.", "warnings": ["Nothing tests how far the two crystals would react in time, or whether this interface could be grown. Other faces, endings or oxygen contents can give very different values."], "caution": "Some of these results are doubtful; see the notes after them.", "substrate": {"formula": "MgTe2", "space_group": "Pa-3", "lattice_lengths_A": [7.043, 7.043, 7.043], "face": "(100)", "cells_in_the_ending": 1, "outer_planes_before_relaxing": "Te₂, Mg₂ at 0.8 Å, Te₂ at 1.6 Å", "on_the_relaxed_bare_face": "each element's outermost atom lies at a depth of 0.0 Å for Te and 1.1 Å for Mg", "hse06_gap_eV": 1.74, "r2scan_rvv10_gap_without_spin_orbit_coupling_eV": 1.33, "spin_orbit_coupling_included": true, "bare_ionisation_energy_eV": 5.52, "bare_electron_affinity_eV": 3.77}, "film": {"formula": "Ti2O", "space_group": "P-3m1", "lattice_lengths_A": [2.948, 2.948, 4.814], "face": "(10-10)", "cells_in_the_ending": 1, "outer_planes_before_relaxing": "Ti, Ti at 0.9 Å, O at 1.7 Å, Ti at 2.6 Å", "on_the_relaxed_bare_face": "each element's outermost atom lies at a depth of 0.0 Å for Ti and 1.6 Å for O", "note": "The lattice lengths are the unstrained crystal's, and the bare levels the strained film's.", "bare_work_function_eV": 3.89}, "fit": "10 cells of Ti₂O(10-10) on 3 of MgTe₂(100), with [0001] along [011], in 148.8 Å² and 276 atoms; the film is strained by +3.5% and +1.4% in the plane and −1.6% along its normal", "values": {"electron_barrier_eV": 0.18, "hole_barrier_eV": 1.57, "work_of_separation_J_per_m2": 2.75, "shortest_distance_across_A": 2.58, "interface_dipole_eV": -0.06}, "standard_errors": {"electron_barrier_eV": 0.2, "hole_barrier_eV": 0.2, "interface_dipole_eV": 0.2}, "definitions": {"electron_barrier_eV": "The substrate's conduction edge less the Fermi level.", "hole_barrier_eV": "The Fermi level less the substrate's valence edge.", "work_of_separation_J_per_m2": "The energy to part the interface into two relaxed slabs, with the film still strained.", "shortest_distance_across_A": "The shortest distance between an atom of the substrate and one of the film.", "interface_dipole_eV": "How far joining raises the film's levels against the substrate's, from where a common vacuum level puts them.", "standard_errors": "Rough allowances for tied endings, a field in a slab, charge in r²SCAN's bands or a semimetal's gap on the k-mesh. They aren't statistical, and leave out the method's own error."}, "search": ["the learned potential PET-MAD, with D3's dispersion, relaxed 64 placings of 2 pairs of endings, and has a work of separation of 2.78 J/m² for this one", "MgTe₂ ends, before relaxing and in one cell of its face, in Te₂, Mg₂ at 0.8 Å, Te₂ at 1.6 Å", "Ti₂O ends, before relaxing and in one cell of its face, in Ti, Ti at 0.9 Å, O at 1.7 Å, Ti at 2.6 Å"], "other_endings": [], "bonding": "shortest distance across 2.58 Å (Ti–Te, the film's atom first); contacts within 1.17 times their covalent radii and 0.7 Å of both atoms' shortest: Ti–Te 21.5 per nm² at 2.58–3.29 Å, Ti–Mg 2.7 per nm² at 2.98–3.19 Å", "structure": {"cell_A": [[7.043, 7.043, 0.0], [-14.086, 7.043, 0.0], [0.0, 0.0, 50.4]], "symbols": "Te Te Mg Mg Te Te Te Te Mg Mg Te Te Te Te Mg Mg Te Te Te Te Mg Mg Te Te Te Te Mg Mg Te Te Te Te Mg Mg Te Te Te Te Mg Mg Te Te Te Te Mg Mg Te Te Te Te Mg Mg Te Te Te Te Mg Mg Te Te Te Te Mg Mg Te Te Te Te Mg Mg Te Te Te Te Mg Mg Te Te Te Te Mg Mg Te Te Te Te Mg Mg Te Te Te Te Mg Mg Te Te Te Te Mg Mg Te Te Te Te Mg Mg Te Te Te Te Mg Mg Te Te Te Te Mg Mg Te Te Te Te Mg Mg Te Te O Ti Ti O Ti Ti O Ti Ti O Ti Ti O Ti Ti O Ti Ti O Ti Ti O Ti Ti O Ti Ti O Ti Ti O Ti Ti O Ti Ti O Ti Ti O Ti Ti O Ti Ti O Ti Ti O Ti Ti O Ti Ti O Ti Ti O Ti Ti O Ti Ti O Ti Ti O Ti Ti O Ti Ti O Ti Ti O Ti Ti O Ti Ti O Ti Ti O Ti Ti O Ti Ti O Ti Ti O Ti Ti O Ti Ti O Ti Ti O Ti Ti O Ti Ti O Ti Ti O Ti Ti O Ti Ti O Ti Ti O Ti Ti O Ti Ti O Ti Ti O Ti Ti O Ti Ti O Ti Ti O Ti Ti O Ti Ti O Ti Ti O Ti Ti", "substrate_atoms": 126, "positions_from_the_learned_potential_A": [[-9.73, 6.11, 7.19], [-0.82, 9.63, 7.18], [-7.18, 7.02, 8.26], [-3.38, 10.53, 8.26], [-4.32, 7.76, 8.71], [-6.24, 11.29, 8.71], [-2.7, 11.39, 10.85], [-0.83, 7.88, 10.85], [-7.0, 10.59, 11.53], [-3.57, 7.07, 11.53], [-4.32, 9.77, 12.37], [-6.25, 13.29, 12.37], [-9.77, 6.25, 14.3], [-0.8, 9.77, 14.3], [-7.04, 7.04, 15.1], [-3.52, 10.56, 15.1], [-4.32, 7.84, 15.89], [-6.25, 11.36, 15.89], [-2.72, 11.36, 17.82], [-0.8, 7.84, 17.82], [-7.04, 10.56, 18.62], [-3.52, 7.04, 18.62], [-4.32, 9.77, 19.42], [-6.25, 13.29, 19.42], [-9.77, 6.25, 21.34], [-0.8, 9.77, 21.34], [-7.04, 7.04, 22.14], [-3.52, 10.56, 22.14], [-4.32, 7.84, 22.94], [-6.25, 11.36, 22.94], [-2.72, 11.36, 24.86], [-0.8, 7.84, 24.86], [-7.01, 10.66, 25.59], [-3.53, 7.05, 25.59], [-4.39, 9.69, 26.36], [-6.29, 13.32, 26.55], [-10.26, 6.51, 28.95], [-0.29, 10.19, 28.74], [-7.73, 7.3, 28.47], [-2.8, 11.0, 28.15], [-4.16, 10.16, 30.43], [-6.63, 13.08, 30.34], [4.35, 6.11, 7.19], [-7.87, 9.63, 7.18], [6.91, 7.02, 8.26], [-10.43, 10.53, 8.26], [-11.36, 7.76, 8.71], [0.8, 4.24, 8.71], [4.34, 4.35, 10.85], [-7.87, 7.88, 10.85], [0.04, 3.55, 11.53], [-10.61, 7.07, 11.53], [2.72, 2.72, 12.37], [0.8, 6.25, 12.37], [4.32, 6.25, 14.3], [-7.84, 9.77, 14.3], [0.0, 0.0, 15.1], [3.52, 3.52, 15.1], [-11.36, 7.84, 15.89], [0.8, 4.32, 15.89], [4.32, 4.32, 17.82], [-7.84, 7.84, 17.82], [-0.0, 3.52, 18.62], [-10.56, 7.04, 18.62], [2.72, 2.72, 19.42], [0.8, 6.25, 19.42], [4.32, 6.25, 21.34], [-7.84, 9.77, 21.34], [0.0, 0.0, 22.14], [3.52, 3.52, 22.14], [-11.36, 7.84, 22.94], [0.8, 4.32, 22.94], [4.32, 4.32, 24.86], [-7.84, 7.84, 24.86], [0.03, 3.47, 25.57], [-10.69, 7.0, 25.57], [-11.4, 9.68, 26.4], [0.87, 6.16, 26.35], [3.59, 6.41, 28.69], [-7.23, 9.93, 28.83], [-1.65, 0.95, 29.94], [-9.63, 10.99, 28.08], [-10.54, 9.72, 30.45], [0.29, 6.56, 30.46], [-2.69, 6.11, 7.19], [-0.82, 2.59, 7.18], [-0.14, 7.02, 8.26], [-3.38, 3.49, 8.26], [2.73, 7.76, 8.71], [-6.24, 4.24, 8.71], [-2.7, 4.35, 10.85], [-0.83, 0.83, 10.85], [-7.0, 3.55, 11.53], [3.48, 7.07, 11.53], [-4.32, 2.72, 12.37], [-6.25, 6.25, 12.37], [-2.72, 6.25, 14.3], [-0.8, 2.72, 14.3], [-0.0, 7.04, 15.1], [-3.52, 3.52, 15.1], [2.72, 7.84, 15.89], [-6.25, 4.32, 15.89], [-2.72, 4.32, 17.82], [-0.8, 0.8, 17.82], [-7.04, 3.52, 18.62], [3.52, 7.04, 18.62], [-4.32, 2.72, 19.42], [-6.25, 6.25, 19.42], [-2.72, 6.25, 21.34], [-0.8, 2.72, 21.34], [-0.0, 7.04, 22.14], [-3.52, 3.52, 22.14], [2.72, 7.84, 22.94], [-6.25, 4.32, 22.94], [-2.72, 4.32, 24.86], [-0.8, 0.8, 24.86], [-7.03, 3.56, 25.62], [3.57, 7.07, 25.63], [-4.36, 2.68, 26.41], [-6.21, 6.23, 26.4], [-3.09, 6.63, 28.75], [-0.17, 3.01, 28.85], [-0.68, 7.63, 28.07], [-2.58, 4.05, 28.05], [-3.86, 3.11, 30.37], [-6.12, 6.12, 30.42], [-5.39, 10.08, 43.22], [-9.22, 8.36, 42.58], [-6.44, 9.04, 41.89], [-6.52, 11.05, 40.93], [-8.03, 7.42, 40.08], [-5.36, 7.99, 39.3], [-5.48, 9.98, 38.45], [-9.09, 8.44, 37.61], [-6.41, 9.02, 36.78], [-6.54, 11.0, 35.92], [-8.07, 7.39, 35.18], [-5.32, 7.94, 34.24], [-5.46, 9.9, 33.41], [-9.19, 8.44, 32.65], [-6.37, 8.96, 31.71], [-8.91, 6.56, 43.22], [-5.7, 11.88, 42.58], [-9.96, 5.52, 41.89], [-10.04, 7.53, 40.93], [-4.51, 10.94, 40.08], [-8.88, 4.47, 39.3], [-9.0, 6.46, 38.45], [-5.57, 11.97, 37.61], [-9.95, 5.51, 36.79], [-10.08, 7.49, 35.95], [-4.54, 10.88, 35.14], [-8.86, 4.48, 34.3], [-9.08, 6.48, 33.47], [-5.59, 11.79, 32.55], [-9.87, 5.56, 31.76], [-7.5, 12.19, 43.22], [2.75, 3.43, 42.58], [-8.55, 11.15, 41.89], [5.45, 6.12, 40.93], [-10.15, 9.53, 40.08], [-7.47, 10.11, 39.3], [-7.59, 12.09, 38.45], [2.88, 3.51, 37.61], [-8.53, 11.14, 36.76], [5.44, 6.08, 35.93], [-10.18, 9.48, 35.15], [-7.47, 10.04, 34.21], [-7.59, 12.02, 33.36], [2.77, 3.52, 32.79], [-8.35, 11.14, 31.61], [-11.02, 8.67, 43.22], [6.27, 6.95, 42.58], [-12.07, 7.63, 41.89], [1.93, 2.6, 40.93], [-6.62, 13.05, 40.08], [-11.0, 6.58, 39.3], [-11.11, 8.57, 38.45], [6.4, 7.04, 37.61], [-12.07, 7.61, 36.78], [1.9, 2.55, 35.96], [-6.66, 12.98, 35.09], [-11.03, 6.52, 34.25], [-11.16, 8.52, 33.47], [6.3, 7.01, 32.63], [-11.89, 7.63, 31.74], [4.47, 7.26, 43.22], [0.64, 5.54, 42.58], [3.42, 6.22, 41.89], [3.34, 8.23, 40.93], [1.83, 4.6, 40.08], [4.5, 5.18, 39.3], [4.38, 7.16, 38.45], [0.77, 5.63, 37.61], [3.45, 6.21, 36.78], [3.32, 8.21, 35.93], [1.81, 4.55, 35.21], [4.51, 5.14, 34.2], [4.34, 7.13, 33.38], [0.75, 5.5, 32.8], [3.33, 6.25, 31.7], [0.95, 3.74, 43.22], [-2.88, 2.02, 42.58], [-0.1, 2.7, 41.89], [-0.18, 4.71, 40.93], [-1.69, 1.08, 40.08], [0.98, 1.65, 39.3], [0.86, 3.64, 38.45], [-2.75, 2.1, 37.61], [-0.09, 2.68, 36.79], [-0.21, 4.66, 35.96], [-1.73, 1.02, 35.13], [0.95, 1.59, 34.27], [0.84, 3.58, 33.5], [-2.77, 2.05, 32.63], [-0.01, 2.74, 31.76], [2.36, 9.38, 43.22], [-1.48, 7.65, 42.58], [1.31, 8.34, 41.89], [-5.81, 3.3, 40.93], [-0.29, 6.71, 40.08], [2.39, 7.29, 39.3], [2.27, 9.27, 38.45], [-1.34, 7.74, 37.61], [1.33, 8.33, 36.78], [-5.83, 3.28, 35.94], [-0.3, 6.66, 35.17], [2.37, 7.28, 34.25], [2.26, 9.35, 33.45], [-1.28, 7.69, 32.68], [1.4, 8.61, 31.79], [-1.16, 5.85, 43.22], [-5.0, 4.13, 42.58], [-2.21, 4.82, 41.89], [-2.29, 6.83, 40.93], [-3.81, 3.19, 40.08], [-1.14, 3.77, 39.3], [-1.25, 5.75, 38.45], [-4.87, 4.22, 37.61], [-2.2, 4.8, 36.78], [-2.31, 6.77, 35.94], [-3.83, 3.17, 35.11], [-1.16, 3.74, 34.24], [-1.25, 5.71, 33.43], [-4.95, 4.36, 32.58], [-2.0, 4.99, 31.59], [-6.8, 4.45, 43.22], [-3.59, 9.77, 42.58], [-0.8, 10.45, 41.89], [-7.93, 5.42, 40.93], [-2.4, 8.83, 40.08], [0.27, 9.4, 39.3], [-6.89, 4.34, 38.45], [-3.46, 9.85, 37.61], [-0.78, 10.44, 36.8], [-7.95, 5.4, 35.98], [-2.4, 8.77, 35.2], [0.25, 9.42, 34.27], [-6.89, 4.37, 33.42], [-3.3, 9.77, 32.84], [-0.7, 10.52, 31.73], [-3.27, 7.97, 43.22], [-7.11, 6.25, 42.58], [-4.33, 6.93, 41.89], [-4.41, 8.94, 40.93], [-5.92, 5.3, 40.08], [-3.25, 5.88, 39.3], [-3.36, 7.87, 38.45], [-6.98, 6.33, 37.61], [-4.3, 6.9, 36.78], [-4.42, 8.89, 35.95], [-5.94, 5.27, 35.15], [-3.23, 5.86, 34.2], [-3.26, 7.83, 33.46], [-7.17, 6.37, 32.79], [-3.92, 7.22, 31.59]], "relaxed_positions_A": [[-9.73, 6.11, 7.19], [-0.82, 9.63, 7.18], [-7.18, 7.02, 8.26], [-3.38, 10.53, 8.26], [-4.32, 7.76, 8.71], [-6.24, 11.29, 8.71], [-2.7, 11.39, 10.85], [-0.83, 7.88, 10.85], [-7.0, 10.59, 11.53], [-3.57, 7.07, 11.53], [-4.32, 9.77, 12.37], [-6.25, 13.29, 12.37], [-9.77, 6.25, 14.3], [-0.8, 9.77, 14.3], [-7.04, 7.04, 15.1], [-3.52, 10.56, 15.1], [-4.32, 7.84, 15.89], [-6.25, 11.36, 15.89], [-2.72, 11.36, 17.82], [-0.8, 7.84, 17.82], [-7.04, 10.56, 18.62], [-3.52, 7.04, 18.62], [-4.32, 9.77, 19.42], [-6.25, 13.29, 19.42], [-9.77, 6.25, 21.34], [-0.8, 9.77, 21.34], [-7.04, 7.04, 22.14], [-3.52, 10.56, 22.14], [-4.32, 7.84, 22.94], [-6.25, 11.36, 22.94], [-2.72, 11.36, 24.86], [-0.8, 7.84, 24.86], [-7.01, 10.62, 25.63], [-3.54, 7.02, 25.66], [-4.38, 9.7, 26.37], [-6.31, 13.3, 26.53], [-10.28, 6.55, 28.84], [-0.27, 10.11, 28.75], [-7.7, 7.26, 28.66], [-2.77, 11.0, 28.21], [-4.14, 10.37, 30.52], [-6.64, 13.13, 30.38], [4.35, 6.11, 7.19], [-7.87, 9.63, 7.18], [6.91, 7.02, 8.26], [-10.43, 10.53, 8.26], [-11.36, 7.76, 8.71], [0.8, 4.24, 8.71], [4.34, 4.35, 10.85], [-7.87, 7.88, 10.85], [0.04, 3.55, 11.53], [-10.61, 7.07, 11.53], [2.72, 2.72, 12.37], [0.8, 6.25, 12.37], [4.32, 6.25, 14.3], [-7.84, 9.77, 14.3], [0.0, 0.0, 15.1], [3.52, 3.52, 15.1], [-11.36, 7.84, 15.89], [0.8, 4.32, 15.89], [4.32, 4.32, 17.82], [-7.84, 7.84, 17.82], [0.0, 3.52, 18.62], [-10.56, 7.04, 18.62], [2.72, 2.72, 19.42], [0.8, 6.25, 19.42], [4.32, 6.25, 21.34], [-7.84, 9.77, 21.34], [0.0, 0.0, 22.14], [3.52, 3.52, 22.14], [-11.36, 7.84, 22.94], [0.8, 4.32, 22.94], [4.32, 4.32, 24.86], [-7.84, 7.84, 24.86], [0.02, 3.46, 25.66], [-10.66, 6.97, 25.68], [-11.4, 9.67, 26.4], [0.9, 6.15, 26.37], [3.64, 6.37, 28.68], [-7.19, 9.91, 28.84], [-1.71, 0.98, 30.05], [-9.63, 10.91, 28.14], [-10.56, 9.74, 30.51], [0.29, 6.5, 30.5], [-2.69, 6.11, 7.19], [-0.82, 2.59, 7.18], [-0.14, 7.02, 8.26], [-3.38, 3.49, 8.26], [2.73, 7.76, 8.71], [-6.24, 4.24, 8.71], [-2.7, 4.35, 10.85], [-0.83, 0.83, 10.85], [-7.0, 3.55, 11.53], [3.48, 7.07, 11.53], [-4.32, 2.72, 12.37], [-6.25, 6.25, 12.37], [-2.72, 6.25, 14.3], [-0.8, 2.72, 14.3], [0.0, 7.04, 15.1], [-3.52, 3.52, 15.1], [2.72, 7.84, 15.89], [-6.25, 4.32, 15.89], [-2.72, 4.32, 17.82], [-0.8, 0.8, 17.82], [-7.04, 3.52, 18.62], [3.52, 7.04, 18.62], [-4.32, 2.72, 19.42], [-6.25, 6.25, 19.42], [-2.72, 6.25, 21.34], [-0.8, 2.72, 21.34], [0.0, 7.04, 22.14], [-3.52, 3.52, 22.14], [2.72, 7.84, 22.94], [-6.25, 4.32, 22.94], [-2.72, 4.32, 24.86], [-0.8, 0.8, 24.86], [-7.03, 3.53, 25.68], [3.6, 7.05, 25.73], [-4.37, 2.65, 26.44], [-6.25, 6.23, 26.44], [-3.14, 6.65, 28.78], [-0.19, 2.96, 28.77], [-0.69, 7.54, 28.12], [-2.6, 4.08, 28.07], [-3.8, 3.11, 30.43], [-6.1, 5.94, 30.48], [-5.42, 10.05, 43.28], [-9.26, 8.32, 42.64], [-6.47, 9.01, 41.95], [-6.55, 11.02, 40.99], [-8.07, 7.38, 40.14], [-5.4, 7.96, 39.36], [-5.51, 9.94, 38.52], [-9.13, 8.41, 37.67], [-6.46, 8.98, 36.82], [-6.57, 10.96, 35.97], [-8.12, 7.36, 35.23], [-5.35, 7.91, 34.27], [-5.46, 9.9, 33.46], [-9.19, 8.43, 32.68], [-6.37, 9.02, 31.74], [-8.94, 6.52, 43.28], [-5.74, 11.85, 42.64], [-9.99, 5.49, 41.95], [-10.08, 7.5, 40.99], [-4.55, 10.9, 40.14], [-8.92, 4.44, 39.36], [-9.03, 6.42, 38.52], [-5.6, 11.93, 37.67], [-10.0, 5.46, 36.84], [-10.12, 7.45, 36.0], [-4.55, 10.86, 35.18], [-8.91, 4.46, 34.3], [-9.09, 6.46, 33.51], [-5.6, 11.82, 32.63], [-9.85, 5.66, 31.75], [-7.54, 12.16, 43.28], [2.72, 3.39, 42.64], [-8.59, 11.12, 41.95], [5.42, 6.09, 40.99], [-10.18, 9.5, 40.14], [-7.51, 10.07, 39.36], [-7.63, 12.06, 38.52], [2.85, 3.48, 37.67], [-8.58, 11.09, 36.82], [5.39, 6.03, 35.98], [-10.2, 9.47, 35.2], [-7.51, 10.01, 34.23], [-7.6, 12.02, 33.42], [2.72, 3.51, 32.85], [-8.33, 11.18, 31.64], [-11.06, 8.64, 43.28], [6.24, 6.92, 42.64], [-12.11, 7.6, 41.95], [1.9, 2.56, 40.99], [-6.66, 13.02, 40.14], [-11.03, 6.55, 39.36], [-11.15, 8.54, 38.52], [6.37, 7.0, 37.67], [-12.12, 7.56, 36.83], [1.86, 2.5, 36.02], [-6.69, 12.95, 35.14], [-11.05, 6.52, 34.28], [-11.16, 8.54, 33.52], [6.26, 7.0, 32.69], [-11.93, 7.67, 31.81], [4.44, 7.23, 43.28], [0.6, 5.51, 42.64], [3.39, 6.19, 41.95], [3.31, 8.2, 40.99], [1.79, 4.57, 40.14], [4.46, 5.14, 39.36], [4.35, 7.13, 38.52], [0.73, 5.59, 37.67], [3.4, 6.16, 36.83], [3.27, 8.16, 35.99], [1.76, 4.52, 35.27], [4.47, 5.1, 34.23], [4.31, 7.08, 33.47], [0.75, 5.48, 32.84], [3.33, 6.21, 31.75], [0.92, 3.71, 43.28], [-2.92, 1.99, 42.64], [-0.13, 2.67, 41.95], [-0.22, 4.68, 40.99], [-1.73, 1.04, 40.14], [0.94, 1.62, 39.36], [0.83, 3.61, 38.52], [-2.79, 2.07, 37.67], [-0.15, 2.63, 36.84], [-0.26, 4.62, 36.01], [-1.78, 0.98, 35.2], [0.9, 1.57, 34.29], [0.8, 3.56, 33.57], [-2.78, 1.99, 32.7], [0.14, 2.86, 31.71], [2.32, 9.34, 43.28], [-1.51, 7.62, 42.64], [1.27, 8.3, 41.95], [-5.85, 3.27, 40.99], [-0.32, 6.68, 40.14], [2.35, 7.26, 39.36], [2.23, 9.24, 38.52], [-1.38, 7.71, 37.67], [1.28, 8.28, 36.83], [-5.88, 3.25, 35.98], [-0.32, 6.64, 35.21], [2.33, 7.24, 34.27], [2.24, 9.31, 33.48], [-1.31, 7.68, 32.71], [1.41, 8.6, 31.77], [-1.2, 5.82, 43.28], [-5.03, 4.1, 42.64], [-2.25, 4.78, 41.95], [-2.33, 6.79, 40.99], [-3.84, 3.16, 40.14], [-1.17, 3.73, 39.36], [-1.29, 5.72, 38.52], [-4.9, 4.18, 37.67], [-2.25, 4.74, 36.83], [-2.34, 6.72, 36.0], [-3.87, 3.13, 35.16], [-1.19, 3.68, 34.26], [-1.24, 5.69, 33.48], [-4.96, 4.31, 32.65], [-2.01, 4.98, 31.67], [-6.83, 4.41, 43.28], [-3.62, 9.73, 42.64], [-0.84, 10.42, 41.95], [-7.96, 5.38, 40.99], [-2.43, 8.79, 40.14], [0.24, 9.37, 39.36], [-6.92, 4.31, 38.52], [-3.49, 9.82, 37.67], [-0.84, 10.4, 36.84], [-7.99, 5.36, 36.01], [-2.43, 8.73, 35.25], [0.2, 9.38, 34.28], [-6.93, 4.37, 33.45], [-3.32, 9.71, 32.88], [-0.73, 10.54, 31.74], [-3.31, 7.93, 43.28], [-7.15, 6.21, 42.64], [-4.36, 6.89, 41.95], [-4.44, 8.9, 40.99], [-5.96, 5.27, 40.14], [-3.28, 5.85, 39.36], [-3.4, 7.83, 38.52], [-7.01, 6.3, 37.67], [-4.35, 6.86, 36.84], [-4.46, 8.85, 36.0], [-5.98, 5.26, 35.18], [-3.26, 5.82, 34.25], [-3.29, 7.79, 33.52], [-7.17, 6.44, 32.8], [-3.94, 7.17, 31.68]], "largest_force_eV_per_A": 0.079}, "notes_on_the_results": {"warnings": ["The Fermi level has reached r²SCAN's own conduction band, whose carriers hold it back, so the barriers are less sure. The edges are read just behind the relaxed atoms.", "The joined cell has rearranged, moving an atom of Te in MgTe₂ by 2.6 Å, and another search could end elsewhere.", "The crystals have begun to react or mix, and the values include that. These atoms have lost at least half of their shortest bonds to their own crystal, and are bonded to the other: 2 Te of MgTe₂ (from Mg to Ti) and 1 Te of MgTe₂ (from Te to Ti)."]}, "run_times": ["structure search with the learned potential PET-MAD and D3 (276 atoms): 474 s on 16 vCPUs (Intel Xeon).", "r²SCAN+rVV10 potentials and edges of a bulk crystal in our DFT code (12 atoms): 6 s on 16 vCPUs (AMD EPYC).", "HSE06 band edges of a bulk crystal in our DFT code (12 atoms): 18 s on 16 vCPUs (AMD EPYC).", "r²SCAN+rVV10 relaxation of a slab in our DFT code, 3 runs (126 to 276 atoms): 178 to 4,545 s each on 16 vCPUs (AMD EPYC, Intel Xeon).", "r²SCAN+rVV10 single point of a slab in our DFT code (276 atoms): 423 s on 60 vCPUs (Intel Xeon).", "r²SCAN+rVV10 single point of a slab in our DFT code, 2 runs (126 to 150 atoms): 112 to 256 s each on 16 vCPUs (AMD EPYC, Intel Xeon)."]}